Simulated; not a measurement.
{"material": "amorphous Si₆₀Sr₄₀ oxynitride with 28% N", "family": "silicate, aluminate and oxynitride glasses", "design": {"Al": 0, "Mg": 0, "Sr": 40, "La": 0, "Y": 0, "Sc": 0, "Ta": 0, "Ti": 0, "nitrogen": 28}, "nominal_atomic_percent": {"Si": 24.96, "Sr": 16.64, "O": 42.04, "N": 16.35}, "method": "One small cell of this glass, which a learned potential quenched from the melt. r²SCAN in the DFT code relaxed the atoms without spin, in a cell whose volume the potential had set, and HSE06 was run on the result. A gap lies between a cell's highest filled and lowest empty levels at Γ, so tail and defect states count. The formation energy is from the elements' crystals and O₂ and N₂ molecules, with no correction. The quench is many orders of magnitude faster than any real melt's, and the glass has no hydrogen or pores, so a deposited film may be denser or lighter. This composition may crystallise, unmix or lose nitrogen when it is really melted.", "check_against_measurements": "None of these values has been checked against measurements.", "atoms_in_the_cell": {"N": 12, "O": 33, "Si": 19, "Sr": 13}, "shows_crystalline_order": false, "formation_energy_ev_per_atom": -2.573, "r2scan_gap_ev": 3.224, "hse06_gap_ev": 4.094, "relaxation": {"converged": true, "steps": 9, "energy_change_ev": -0.107, "largest_force_left_ev_per_angstrom": 0.028}, "structure_from_the_learned_potential": {"cubic_cell_side_angstrom": 10.391, "positions_angstrom": {"N": [[7.489, 3.15, 8.286], [2.505, 0.831, 0.036], [1.865, 1.799, 7.815], [0.304, 2.774, 10.022], [6.086, 7.037, 2.52], [5.504, 2.522, 10.163], [6.979, 4.318, 3.473], [3.425, 7.383, 3.622], [4.841, 4.733, 1.483], [5.497, 10.332, 6.25], [3.254, 9.566, 5.388], [9.935, 3.152, 6.902]], "O": [[9.184, 7.949, 4.721], [4.136, 8.742, 1.333], [6.81, 5.606, 6.056], [9.589, 3.288, 4.198], [4.213, 1.263, 3.878], [1.693, 6.239, 0.142], [0.328, 6.328, 3.01], [4.668, 7.81, 7.104], [1.779, 2.705, 2.025], [7.725, 8.925, 7.341], [9.977, 5.61, 5.534], [10.03, 0.587, 1.298], [8.215, 0.959, 6.688], [7.689, 1.507, 3.248], [8.972, 3.173, 1.735], [1.405, 9.503, 3.431], [3.368, 9.908, 8.187], [0.735, 9.779, 8.914], [5.427, 9.327, 3.609], [4.831, 4.956, 9.054], [7.471, 5.644, 1.07], [1.367, 4.54, 8.27], [3.018, 3.534, 10.323], [1.302, 7.528, 5.196], [4.836, 3.997, 5.54], [2.013, 7.005, 8.014], [1.597, 3.958, 5.123], [6.591, 7.733, 10.091], [8.125, 1.483, 10.324], [8.485, 8.19, 1.455], [6.534, 0.556, 8.652], [7.411, 3.085, 5.631], [9.935, 6.45, 8.99]], "Si": [[9.517, 1.991, 0.677], [4.675, 8.042, 2.702], [6.393, 4.302, 5.191], [2.03, 0.427, 8.815], [10.32, 6.83, 4.467], [0.013, 4.016, 5.449], [1.155, 6.036, 8.983], [0.736, 2.986, 8.241], [6.988, 10.362, 7.169], [8.287, 2.615, 6.927], [6.23, 5.254, 2.212], [4.64, 3.975, 10.376], [8.212, 3.011, 3.264], [4.671, 10.369, 4.687], [1.927, 2.383, 0.435], [6.89, 2.07, 9.384], [2.353, 8.512, 4.32], [4.121, 9.295, 6.865], [7.151, 7.321, 1.155]], "Sr": [[8.548, 9.485, 9.752], [1.482, 9.12, 1.028], [3.175, 5.79, 6.179], [9.852, 5.392, 0.998], [6.768, 7.751, 5.28], [9.0, 9.902, 3.205], [10.34, 8.223, 7.195], [7.197, 5.674, 8.468], [4.111, 7.335, 9.544], [4.313, 2.61, 7.604], [2.547, 5.093, 2.415], [4.752, 0.856, 1.491], [1.828, 1.664, 4.193]]}}, "structure_relaxed_by_dft": {"cubic_cell_side_angstrom": 10.391, "positions_angstrom": {"N": [[7.362, 3.131, 8.218], [2.494, 0.832, 0.034], [1.869, 1.817, 7.812], [0.319, 2.763, 10.025], [6.064, 7.028, 2.496], [5.473, 2.484, 10.162], [7.003, 4.327, 3.446], [3.408, 7.367, 3.617], [4.848, 4.734, 1.458], [5.504, 10.289, 6.265], [3.256, 9.532, 5.41], [9.897, 3.184, 6.925]], "O": [[9.185, 7.955, 4.699], [4.116, 8.737, 1.34], [6.856, 5.634, 6.012], [9.627, 3.315, 4.194], [4.228, 1.26, 3.935], [1.68, 6.203, 0.138], [0.331, 6.312, 3.02], [4.654, 7.784, 7.136], [1.801, 2.66, 2.041], [7.747, 8.92, 7.333], [9.974, 5.627, 5.547], [10.007, 0.576, 1.268], [8.192, 0.967, 6.677], [7.755, 1.499, 3.313], [8.984, 3.163, 1.746], [1.422, 9.529, 3.446], [3.36, 9.904, 8.194], [0.743, 9.787, 8.903], [5.397, 9.315, 3.62], [4.824, 4.918, 9.038], [7.468, 5.662, 1.04], [1.382, 4.538, 8.271], [3.01, 3.536, 10.342], [1.301, 7.53, 5.198], [4.863, 4.061, 5.49], [1.983, 7.013, 8.029], [1.597, 3.979, 5.157], [6.594, 7.739, 10.088], [8.139, 1.525, 10.291], [8.47, 8.21, 1.468], [6.56, 0.511, 8.672], [7.426, 3.103, 5.584], [9.914, 6.407, 8.992]], "Si": [[9.516, 1.999, 0.675], [4.658, 8.037, 2.705], [6.424, 4.33, 5.153], [2.033, 0.439, 8.809], [10.315, 6.826, 4.466], [0.011, 4.035, 5.47], [1.136, 6.028, 8.985], [0.73, 3.001, 8.243], [7.001, 10.349, 7.182], [8.252, 2.621, 6.905], [6.243, 5.25, 2.181], [4.631, 3.949, 10.37], [8.234, 3.014, 3.291], [4.662, 10.345, 4.714], [1.932, 2.381, 0.443], [6.861, 2.056, 9.376], [2.347, 8.503, 4.321], [4.117, 9.274, 6.894], [7.155, 7.33, 1.147]], "Sr": [[8.546, 9.514, 9.776], [1.489, 9.149, 1.018], [3.148, 5.82, 6.179], [9.849, 5.371, 1.023], [6.782, 7.77, 5.264], [9.049, 9.925, 3.206], [10.358, 8.237, 7.196], [7.22, 5.653, 8.446], [4.113, 7.287, 9.576], [4.372, 2.67, 7.558], [2.554, 5.074, 2.407], [4.671, 0.864, 1.495], [1.87, 1.682, 4.248]]}}, "run_times": ["a learned potential's quench at 7 K/ps in LAMMPS, 4 melts to a run, 4 runs (401 to 404 atoms): 3,618 to 4,877 s each on 4 vCPUs (AMD EPYC).", "a learned potential's quench of 6 small cells in LAMMPS (84 atoms): 169 s on 4 vCPUs (Intel Xeon).", "r²SCAN relaxation, 6 runs (77 to 84 atoms): 27 to 101 s each on 16 vCPUs (AMD EPYC, Intel Xeon).", "r²SCAN single point, 6 runs (77 to 84 atoms): 6 to 11 s each on 16 vCPUs (AMD EPYC).", "HSE06 single point, 6 runs (77 to 84 atoms): 13 to 27 s each on 16 vCPUs (AMD EPYC)."]}